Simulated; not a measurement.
{"property": "wetting of a surface by a metal: the energies of its first pseudomorphic layers", "metal": "Rh", "substrate": "Re(0001)", "series": ["Whole layers on Re(0001), by the metal", "Whole layers of Rh, by the substrate"], "slab": "The slab was cut from the bulk crystal, and its lowest 2 atoms are held. Its cell has 8 atoms.", "method": "Plane-wave PAW DFT, with a dipole correction, a 17×17 k-mesh and 0.15 eV of Gaussian smearing, from which the energies are extrapolated to none. r²SCAN+rVV10 (cutoff 450 eV) chose the structures. PBEsol (420 eV), rev-vdW-DF2 (420 eV) and RPBE (420 eV) relaxed those again wherever they give a value, with no wider search. Each of these has its own lattice constant, with r²SCAN+rVV10's c/a. In the DFT code each final energy had a search for lower electronic states with collinear spins, which doesn't try every magnetic order. There is no spin–orbit, zero-point or thermal term, and no vibrations were calculated. The free atom is in each method's lowest state, which needn't be the real atom's.", "search": "Each layer has one atom in the face's smallest cell. It was relaxed from each deep hollow of the best stack so far. Each method then relaxed the best again from a shifted start with no symmetry, while the other places may be saddles. The buried layer began as the first, with its atom and the substrate's top one swapped. The face's smallest cell allows nothing with a longer period, such as a slightly denser or looser layer, a dislocation, a ripple, or an alloy or antiferromagnetic order within a layer, any of which could lie lower. The clean face is unreconstructed too, which favours wetting where the real one reconstructs.", "definitions": "A layer's energy is the best stack's with it less the best without it, for each atom, over the unstrained bulk metal. If the first is negative, a whole layer is lower than large islands on this bare surface, so the metal wets it in equilibrium. If it's positive, this pseudomorphic layer alone doesn't wet.", "known_errors": "This method missed our own mark against measurements. In r²SCAN+rVV10 the first layer's sign gave the observed growth in 29 of 35 pairs, and wrongly said 'wets' in 1 and 'does not wet' in 5, while guessing that metals alone are wetted gets 29. Most of the latter misses are cobalt's. Real growth needn't be in equilibrium, and no nitride or carbide was among those pairs. On twelve of their own faces, metals' layers, which should be zero, were within 0.04 eV of it (about 1% of their cohesive energies). The smallest cell can hold a layer that isn't stable. Growing a stack layer by layer can miss a lower one. ", "layers'_energies_over_the_bulk_metal_eV": {"layer 1": {"r²SCAN+rVV10": -0.64, "PBEsol": -0.62, "rev-vdW-DF2": -0.61, "RPBE": -0.64}, "layer 2": {"r²SCAN+rVV10": 0.22, "PBEsol": 0.27, "rev-vdW-DF2": 0.25, "RPBE": 0.22}, "layer 3": {"r²SCAN+rVV10": 0.03, "PBEsol": -0.01, "rev-vdW-DF2": -0.02, "RPBE": -0.02}}, "agreement_on_the_sign": {"layer 1": "all 4 methods agree", "layer 2": "all 4 methods agree", "layer 3": "too close to tell, as a value is within 0.04 eV of zero"}, "first_layer's_change_of_the_surface_energy_J_per_m2": {"r²SCAN+rVV10": -1.56, "PBEsol": -1.51, "rev-vdW-DF2": -1.47, "RPBE": -1.54}, "first_layer's_binding_against_free_atoms_eV": {"r²SCAN+rVV10": 6.43, "PBEsol": 7.29, "rev-vdW-DF2": 6.72, "RPBE": 5.63}, "first_layer_buried_under_the_substrate's_top_layer_over_lying_on_it_eV": {"r²SCAN+rVV10": 0.6, "PBEsol": 0.56, "rev-vdW-DF2": 0.57, "RPBE": 0.62}, "free_atom's_unpaired_electrons": {"r²SCAN+rVV10": 3.0, "PBEsol": 3.0, "rev-vdW-DF2": 3.0, "RPBE": 3.0}, "bulk_metal_cohesive_energy_eV": {"r²SCAN+rVV10": 5.79, "PBEsol": 6.68, "rev-vdW-DF2": 6.11, "RPBE": 4.99}, "in_r²SCAN+rVV10": {"surface_cell_ang": [[2.752, 0.0], [1.376, 2.383]], "bulk_metal": "fcc, with a = 3.788 Å", "principal_strains_of_the_layers_percent": {"against its own fcc (111)": [2.7, 2.7]}, "clean_slab": {"work_function_eV": 5.07}, "with 1 layer": {"neighbours_beneath_from_the_first_layer_up": ["3 Re at 2.61 Å, and straight above Re at a depth of 4.27 Å"], "top_layer's_other_places_over_this_one_eV": {"3 Re at 2.62 Å": 0.21}, "bader_charges_from_the_first_layer_up_e": [-0.26], "Hirshfeld_moments_from_the_first_layer_up_muB": [0.0], "top_layer's_d_band_centre_within_-10_to_8_eV_of_the_Fermi_level_eV": -2.17, "work_function_eV": 4.45, "atoms_ang": ["Re 0.000 0.000 2.000", "Re 2.752 1.589 4.226", "Re 0.000 0.000 6.481", "Re 2.752 1.589 8.682", "Re 0.000 0.000 10.933", "Re 2.752 1.589 13.146", "Re 0.000 0.000 15.387", "Re 2.752 1.588 17.587", "Rh 4.127 2.383 19.653"]}, "with 2 layers": {"neighbours_beneath_from_the_first_layer_up": ["3 Re at 2.64 Å, and straight above Re at a depth of 4.32 Å", "3 Rh at 2.69 Å, and straight above Re at a depth of 4.28 Å"], "top_layer's_other_places_over_this_one_eV": {"3 Rh at 2.72 Å": 0.06}, "bader_charges_from_the_first_layer_up_e": [-0.13, -0.07], "Hirshfeld_moments_from_the_first_layer_up_muB": [0.37, 0.91], "top_layer's_d_band_centre_within_-10_to_8_eV_of_the_Fermi_level_eV": -1.71, "work_function_eV": 5.28, "atoms_ang": ["Re 0.000 0.000 2.000", "Re 2.752 1.589 4.226", "Re 0.000 0.000 6.478", "Re 2.752 1.588 8.688", "Re 0.001 -0.001 10.927", "Re 2.752 1.587 13.159", "Re 0.001 -0.002 15.378", "Re 2.753 1.587 17.596", "Rh 4.128 2.381 19.703", "Rh 6.880 3.970 21.876"]}, "with 3 layers": {"neighbours_beneath_from_the_first_layer_up": ["3 Re at 2.65 Å, and straight above Re at a depth of 4.33 Å", "3 Rh at 2.71 Å, and straight above Re at a depth of 4.31 Å", "3 Rh at 2.63 Å"], "top_layer's_other_places_over_this_one_eV": {"3 Rh at 2.64 Å, and straight above Rh at a depth of 4.30 Å": 0.04}, "bader_charges_from_the_first_layer_up_e": [-0.17, 0.02, -0.05], "Hirshfeld_moments_from_the_first_layer_up_muB": [-0.02, 0.08, 0.16], "top_layer's_d_band_centre_within_-10_to_8_eV_of_the_Fermi_level_eV": -1.82, "work_function_eV": 5.18, "atoms_ang": ["Re 0.000 0.000 2.000", "Re 2.752 1.589 4.226", "Re 0.000 0.000 6.478", "Re 2.751 1.589 8.686", "Re 0.000 0.000 10.929", "Re 2.751 1.589 13.154", "Re -0.001 0.001 15.378", "Re 2.750 1.589 17.588", "Rh 4.126 2.384 19.704", "Rh 6.878 3.972 21.902", "Rh 9.629 5.561 24.001"]}, "with the buried layer": {"top_atoms_ang": ["Re 2.745 1.593 13.159", "Re -0.008 0.004 15.356", "Rh 2.743 1.594 17.547", "Re 4.118 2.388 19.652"]}}, "run_times": ["r²SCAN+rVV10 relaxation of a bulk metal in the DFT code, 2 runs (1 to 2 atoms): 9 to 15 s each on 8 vCPUs (AMD EPYC).", "r²SCAN+rVV10 relaxation of a clean slab (8 atoms): 96 s on 16 vCPUs (AMD EPYC).", "r²SCAN+rVV10 relaxation of whole layers, with the search for lower states, in the DFT code, 8 runs (9 to 11 atoms): 118 to 685 s each on 8 vCPUs (AMD EPYC).", "r²SCAN+rVV10 relaxation of whole layers from a shifted start, with no symmetry, in the DFT code, 4 runs (9 to 11 atoms): 43 to 291 s each on 8 vCPUs (AMD EPYC).", "PBEsol relaxation of a bulk metal in the DFT code, 2 runs (1 to 2 atoms): 8 to 9 s each on 8 vCPUs (AMD EPYC).", "PBEsol relaxation of a clean slab (8 atoms): 9 s on 16 vCPUs (AMD EPYC).", "PBEsol relaxation of whole layers, with the search for lower states, in the DFT code, 4 runs (9 to 11 atoms): 77 to 193 s each on 8 vCPUs (AMD EPYC).", "PBEsol relaxation of whole layers from a shifted start, with no symmetry, in the DFT code, 4 runs (9 to 11 atoms): 34 to 144 s each on 8 vCPUs (AMD EPYC).", "rev-vdW-DF2 relaxation of a bulk metal in the DFT code, 2 runs (1 to 2 atoms): 8 to 11 s each on 8 vCPUs (AMD EPYC).", "rev-vdW-DF2 relaxation of a clean slab (8 atoms): 9 s on 16 vCPUs (AMD EPYC).", "rev-vdW-DF2 relaxation of whole layers, with the search for lower states, in the DFT code, 4 runs (9 to 11 atoms): 59 to 167 s each on 8 vCPUs (AMD EPYC).", "rev-vdW-DF2 relaxation of whole layers from a shifted start, with no symmetry, in the DFT code, 4 runs (9 to 11 atoms): 40 to 104 s each on 8 vCPUs (AMD EPYC).", "RPBE relaxation of a bulk metal in the DFT code, 2 runs (1 to 2 atoms): 8 s each on 8 vCPUs (AMD EPYC).", "RPBE relaxation of a clean slab (8 atoms): 6 s on 16 vCPUs (AMD EPYC).", "RPBE relaxation of whole layers, with the search for lower states, in the DFT code, 4 runs (9 to 11 atoms): 62 to 181 s each on 8 vCPUs (AMD EPYC).", "RPBE relaxation of whole layers from a shifted start, with no symmetry, in the DFT code, 4 runs (9 to 11 atoms): 32 to 100 s each on 8 vCPUs (AMD EPYC).", "r²SCAN+rVV10 single point of a clean slab, with the search for lower states, in the DFT code (8 atoms): 92 s on 16 vCPUs (AMD EPYC).", "r²SCAN+rVV10 states of a free atom in the DFT code (1 atoms): 35 s on 8 vCPUs (AMD EPYC).", "PBEsol single point of a clean slab, with the search for lower states, in the DFT code (8 atoms): 35 s on 16 vCPUs (AMD EPYC).", "PBEsol states of a free atom in the DFT code (1 atoms): 15 s on 8 vCPUs (AMD EPYC).", "rev-vdW-DF2 single point of a clean slab, with the search for lower states, in the DFT code (8 atoms): 41 s on 16 vCPUs (AMD EPYC).", "rev-vdW-DF2 states of a free atom in the DFT code (1 atoms): 26 s on 8 vCPUs (AMD EPYC).", "RPBE single point of a clean slab, with the search for lower states, in the DFT code (8 atoms): 48 s on 16 vCPUs (AMD EPYC).", "RPBE states of a free atom in the DFT code (1 atoms): 13 s on 8 vCPUs (AMD EPYC)."]}